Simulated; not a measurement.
{"reaction": "Rh(acac)(cod) + (CH3)3CNH2 → Rh((CH3)3CNH)(cod) + Hacac", "what": "Protolysis in the gas: the (CH3)3CNH of (CH3)3CNH2 takes the place of acac on Rh, and that leaves with its H.", "abbreviations": {"Hacac": "acetylacetone (enol), C5H8O2", "acac": "acetylacetonate, C5H7O2", "cod": "1,5-cyclooctadiene, C8H12"}, "about": "One reaction of two uncharged molecules in the gas. The first is a precursor for atomic layer or chemical vapour deposition, a fragment of one or the product of its earlier exchanges, and the other a co-reactant, etchant, by-product or radical that it may meet. Such reactions run where doses overlap, and are only analogues of those on a surface. The reaction was listed by rule, so the same pair may react faster in another way, and its molecules may never have been made. Each is taken as a monomer, though some, such as BH3 and many of Al's, dimerise. Formulas show which atoms are joined, and no multiple bonds.", "method": {"program": "PySCF 2.15.1, in Gaussian basis sets with density fitting. Elements beyond Kr have scalar-relativistic core potentials, and lighter ones no relativity.", "search": "The learned potential OrbMol-v2 searched each molecule's shapes, conformers and spins. It sought the path from random guesses with the bonds half made, and by drawing the free molecules together, and followed each saddle down on both sides. Isomers of one complex are taken to interconvert freely.", "structures": "The lowest few forms of each molecule and the lowest path's saddles were relaxed in ωB97X-D3(BJ), in def2-TZVP with def2-SVP on C and H. So were that path's intermediates, and the reactants' complex and the deepest one where the potential binds them by over 34 kJ/mol, in one whole spin. That functional also gave the harmonic vibrations (by finite differences), the dipoles, the Mayer bond orders and the Hirshfeld charges, whose free atoms are spherical, spin-restricted Hartree–Fock ones.", "energies": "Single points on those structures in def2-TZVPD, with no counterpoise correction. ωB97M-V is the main method, and each molecule has the spin that is lowest in it. Open shells are unrestricted, and so is a singlet saddle, pair's complex or molecule with a partly filled d shell, where ωB97X-D3(BJ) finds that lower. Those states were tested for stability only in that functional, from which the others start. The d⁰ molecules of Cr, Ru and Os were tested too, unless a doubt says otherwise, but are taken as open shells only where all four functionals prefer that by 8 kJ/mol or more, since exact exchange favours it. Other singlet molecules are restricted and untested. r²SCAN has no exact exchange, and usually puts barriers too low. Spin–orbit coupling is left out, but for the levels of free O, OH and halogen atoms, which are from separate first-order PBE0 runs in our DFT code.", "thermal_terms": "Ideal gases at 1 bar, of rigid rotors with unscaled harmonic vibrations, each in one conformer. The entropy of modes under about 100 cm⁻¹ is damped by Grimme's formula. All the methods share these terms.", "rates": "Transition-state theory from the free reactants over each saddle, with Eckart's tunnelling. That is in series with their meeting, as hard spheres 5 Å across, and with the products' parting, by detailed balance with such a meeting (or for a single product, with its falling apart at kT/h). They're forward rates, in the limit of high pressure, with any complex in a steady state. An error of 10 kJ/mol changes one eightfold at 300 °C. The shared entropies' error can be tenfold too, and isn't in the spread."}, "known_errors": ["Against measurements on small molecules, ωB97M-V missed three of our five marks. Its reaction enthalpies are off by 7 kJ/mol on average (8%) in 27 cases with no transition metal, which passed, and by 20 (24%) in 14 with one, which missed. Its 16 rates of abstraction are off threefold on average, which passed. Its 12 other rates are off twentyfold, and their changes between like cases by 106%, which missed. The worst are its only two of transition metals: Ti(NMe2)4 with NH3 is ten million times too slow, for no known reason, and Fe(CO)4 with H2, which changes spin, 20,000 times too fast. Its 20 activation energies are off by 7 kJ/mol (42%), which missed. In that order CCSD(T), which lacks that Ti case, is off by 6%, 16%, elevenfold, eightfold and 21%. Four more cases have no calculated rate. Nearly all the rates are of silanes and germanes, and none is of Mo, W, Ru, Rh or Ir, nor of an exchange between centres, a silylation, an addition to an oxo or a transfer of O.", "In 47 random cases with a rate, most of them small, a separate search from other random starts gave one over ten times higher in 1 (2%), by 300,000 times, and over ten times lower in 2.", "DFT refines only the potential's lowest saddle for a stage, unless that fails. "], "molecules": {"Rh(acac)(cod)": {"spin": "singlet", "reacting_bonds": ["Rh–O 2.05 Å, order 0.35; summed over that group's 2 donor atoms, 0.70"], "charges_e": ["Rh +0.34"], "dipole_D": 0.47, "symmetry_number": 2}, "(CH3)3CNH2": {"spin": "singlet", "reacting_bonds": ["H–N 1.02 Å, order 0.99"], "dipole_D": 1.29, "symmetry_number": 1}, "Rh((CH3)3CNH)(cod)": {"spin": "singlet", "reacting_bonds": ["Rh–N 1.94 Å, order 0.78"], "charges_e": ["Rh +0.35"], "dipole_D": 1.28, "symmetry_number": 1}, "Hacac": {"spin": "singlet", "reacting_bonds": ["H–O 1.01 Å, order 0.86"], "dipole_D": 3.23, "symmetry_number": 1}}, "reaction_enthalpy_at_298_K_kJ_mol": {"ωB97M-V": 156.1, "PW6B95-D3(BJ)": 150.4, "PBE0-D3(BJ)": 143.2, "r²SCAN-D4": 146.7, "range": "12.9 kJ/mol, 9% of their mean size", "signs": "agree"}, "of_which_zero_point_kJ_mol": -5.1, "reaction_entropy_at_298_K_J_mol_K": 13.4, "ωB97M-V_reaction_free_energy_at_1_bar_kJ_mol": {"100 °C": 151.3, "200 °C": 150.2, "300 °C": 149.2, "400 °C": 148.2}, "paths": [{"whole_spin": "singlet", "tries": 76, "path": "The lowest found. A lower one may exist.", "stages": [{"no_barrier": "On the potential the free products can fall together into the reactants' complex with no barrier. ωB97X-D3(BJ) single points at 20 places on that approach, from +9 to -185 kJ/mol over those molecules in their lowest spins, show none over 4 kJ/mol, though one between two of them wouldn't show, and that functional and basis tend to bind more than ωB97M-V does."}], "lowest_complexes_found": [{"what": "the products' complex", "enthalpy_over_the_free_reactants_at_298_K_kJ_mol": {"ωB97M-V": 106.1, "PW6B95-D3(BJ)": 107.5, "PBE0-D3(BJ)": 100.9, "r²SCAN-D4": 99.2, "range": "8.3 kJ/mol, 8% of their mean size", "signs": "agree"}, "entropy_at_298_K_J_mol_K": -181.3, "parting": ["Rh–O 2.19 Å, order 0.16", "H–N 3.99 Å, order 0.00"], "forming": ["Rh–N 2.00 Å, order 0.62", "H–O 1.00 Å, order 0.89"], "charge_on_the_first_reactants_atoms_e": 0.15}]}], "rates": {"no_saddle": "The methods enter only by the reaction's free energy, so their agreement says nothing of the rate's error.", "°C": [100, 200, 300, 400], "log10_rate_constant_cm3_per_molecule_and_s": {"ωB97M-V": [-30.8, -26.1, -23.1, -21.0], "PW6B95-D3(BJ)": [-30.0, -25.5, -22.6, -20.5], "PBE0-D3(BJ)": [-29.0, -24.7, -21.9, -20.0], "r²SCAN-D4": [-29.5, -25.1, -22.2, -20.2], "range": [1.8, 1.4, 1.2, 1.0]}, "ωB97M-V_log10_chance_per_collision": [-21.2, -16.6, -13.6, -11.6], "ωB97M-V_limited_at_300_°C_by": "the products' parting, so this is only a ceiling, and the need to line up can make the real rate far lower"}, "run_times": ["search over shapes, conformers and spins, with the learned potential OrbMol-v2, 2 runs (35 to 36 atoms): 163 to 164 s each on 16 vCPUs (AMD EPYC).", "ωB97X-D3(BJ) relaxations and vibrations, and single points in four functionals, in PySCF, 2 runs (35 to 36 atoms): 6,096 to 7,511 s each on 16 vCPUs (AMD EPYC).", "search over shapes, conformers and spins, with the learned potential OrbMol-v2, 2 runs (15 to 16 atoms): 31 to 67 s each on 4 vCPUs (AMD EPYC).", "ωB97X-D3(BJ) relaxations and vibrations, and single points in four functionals, in PySCF (16 atoms): 340 s on 4 vCPUs (AMD EPYC).", "ωB97X-D3(BJ) relaxations and vibrations, and single points in four functionals, in PySCF (15 atoms): 399 s on 8 vCPUs (AMD EPYC).", "search for a reaction's path, with the learned potential OrbMol-v2 (51 atoms): 5,118 s on 16 vCPUs (AMD EPYC).", "ωB97X-D3(BJ) single points along a path, in PySCF (51 atoms): 4,855 s on 32 vCPUs (AMD EPYC).", "ωB97X-D3(BJ) relaxation of a complex, its vibrations, and single points in four functionals, in PySCF (51 atoms): 13,769 s on 32 vCPUs (AMD EPYC)."]}